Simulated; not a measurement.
{"material": "Pm-3m SrHg(110) on P6₃mc GaN(11-20)", "family": "metals on semiconductors and insulators", "design": {"substrate": "GaN", "film": "SrHg", "fit": 1}, "method": "One abrupt interface between two stoichiometric slabs in vacuum, at 0 K, with the film strained to the substrate. Indices are on the axes of each space group's standard setting. Each crystal was relaxed beforehand in r²SCAN+rVV10 in VASP. The learned potential PET-MAD ranked its faces and endings, and with D3 chose the arrangement, and but for magnetic metals and some other magnets set the film's thinning and inner displacements and each slab's far face, which DFT holds as they are. r²SCAN+rVV10 in our DFT code (PAW, 480 eV, dipole correction) relaxed up to 6 Å on each side of the interface, and the same atoms of each slab alone, for up to three pairs of endings. The values are those of the pair with the highest work of separation less the cost of its two cuts, which is the potential's less what the bare slabs gain in DFT. Band edges are those of the unstrained bulk crystals in HSE06, plus any spin–orbit shift from r²SCAN in VASP, lined up by the atoms' potentials in each slab's middle, and followed to the interface along any field there.", "check_against_measurements": {"summary": "The barriers were compared with published measurements on 249 pairs, whatever face was measured and with a pair's two barriers related by its measured gap, and were 0.45 eV off for electrons and 0.53 for holes (root mean square), with the largest misses on wide gaps. Their differences between two substrates under one metal beat predicting none, though for electrons only narrowly without the gaps of over 5 eV, but those between two metals on one substrate didn't: they were 0.44 eV off against 0.38, though 70% of those measured at 0.2 eV or more had the right sign. The works were compared with those of 62 pairs, mostly from liquid drops on ceramics or glass and then raised by 28% (the median by which the solid metals' calculated surface energies exceed their liquids' measured surface tensions), and were 0.76 J/m² too high on average, most of all on nitrides, SiC and diamond, and their differences were worse than predicting none (1.04 against 0.54 J/m²). The dipole is unchecked. Where two metals' barriers were calculated to differ by 0.65 eV or more, the measured difference was typically a third of that, so a ranking of metals is the calculation's, and may not hold in real contacts. The 25 electron barriers that were calculated at 0.6 eV or less, with 1.5 eV or more for holes, were 0.5 eV too low on average. About a fifth of the library was added after this comparison: most of its magnets, ordered alloys and semimetals, every crystal of over 24 atoms, and those with Pr, Nd or a noble gas. Eleven electron barriers with those metals, seven of them Cr's, were then 0.77 eV off, or 0.43 without Cr on BN, which was 2.2 eV too low. Three more were stopped unfinished.", "properties": {"electron barrier": {"bar": "missed, with an error in a change of substrate of 0.63 eV, against a bar of 0.40 and 1.31 for predicting no change", "least_change_taken_as_resolved": "0.65 eV"}, "hole barrier": {"bar": "missed, with an error in a change of substrate of 0.80 eV, against a bar of 0.40 and 1.71 for predicting no change", "least_change_taken_as_resolved": "0.8 eV"}}, "failed": {"a barrier's change between two metals on one substrate": "an error of 0.44 eV, against a bar of 0.40 and 0.38 for predicting no change", "work of separation": "an error in a change of 1.04 J/m², against a bar of 0.45 and 0.54 for predicting no change"}}, "known_limit": "Against measurements of liquid metals on crystals with a gap, this method's works of separation did worse than predicting no change. They are those of ideal, clean faces, and can be many times the measured ones, above all on diamond, SiC and nitrides.", "warnings": ["Nothing tests how far the two crystals would react in time, or whether this interface could be grown. Other faces, endings or oxygen contents can give very different values."], "substrate": {"formula": "GaN", "space_group": "P6_3mc", "lattice_lengths_A": [3.182, 3.182, 5.183], "face": "(11-20)", "cells_in_the_ending": 1, "outer_planes_before_relaxing": "Ga₂N₂, Ga₂N₂ at 1.6 Å", "on_the_relaxed_bare_face": "each element's outermost atom lies at a depth of 0.0 Å for N and 0.2 Å for Ga", "hse06_gap_eV": 3.2, "r2scan_rvv10_gap_without_spin_orbit_coupling_eV": 2.32, "spin_orbit_coupling_included": true, "bare_ionisation_energy_eV": 6.62, "bare_electron_affinity_eV": 3.42}, "film": {"formula": "SrHg", "space_group": "Pm-3m", "lattice_lengths_A": [3.949, 3.949, 3.949], "face": "(110)", "cells_in_the_ending": 1, "outer_planes_before_relaxing": "SrHg, SrHg at 2.8 Å", "on_the_relaxed_bare_face": "each element's outermost atom lies at a depth of 0.0 Å for Sr and 0.3 Å for Hg", "note": "The lattice lengths are the unstrained crystal's, and the bare levels the strained film's.", "bare_work_function_eV": 2.96}, "fit": "4 cells of SrHg(110) on 3 of GaN(11-20), with [1-10] along [1-100], in 85.7 Å² and 184 atoms; the film is strained by −1.3% and −1.6% in the plane and +1.1% along its normal", "values": {"electron_barrier_eV": 1.01, "hole_barrier_eV": 2.19, "work_of_separation_J_per_m2": 1.33, "shortest_distance_across_A": 2.51, "interface_dipole_eV": -1.47}, "standard_errors": {}, "definitions": {"electron_barrier_eV": "The substrate's conduction edge less the Fermi level.", "hole_barrier_eV": "The Fermi level less the substrate's valence edge.", "work_of_separation_J_per_m2": "The energy to part the interface into two relaxed slabs, with the film still strained.", "shortest_distance_across_A": "The shortest distance between an atom of the substrate and one of the film.", "interface_dipole_eV": "How far joining raises the film's levels against the substrate's, from where a common vacuum level puts them."}, "search": ["the learned potential PET-MAD, with D3's dispersion, relaxed 32 placings, and has a work of separation of 1.40 J/m² for this one", "GaN ends, before relaxing and in one cell of its face, in Ga₂N₂, Ga₂N₂ at 1.6 Å", "SrHg ends, before relaxing and in one cell of its face, in SrHg, SrHg at 2.8 Å"], "other_endings": [], "bonding": "shortest distance across 2.51 Å (Sr–N, the film's atom first); contacts within 1.17 times their covalent radii and 0.7 Å of both atoms' shortest: Sr–N 7.0 per nm² at 2.51–3.03 Å, Hg–Ga 4.7 per nm² at 2.83 Å, Sr–Ga 4.7 per nm² at 3.05–3.20 Å", "structure": {"cell_A": [[0.0, 5.512, 0.0], [-15.548, 0.0, 0.0], [0.0, 0.0, 44.8]], "symbols": "Ga Ga N N Ga Ga N N Ga Ga N N Ga Ga N N Ga Ga N N Ga Ga N N Ga Ga N N Ga Ga N N Ga Ga N N Ga Ga N N Ga Ga N N Ga Ga N N Ga Ga N N Ga Ga N N Ga Ga N N Ga Ga N N Ga Ga N N Ga Ga N N Ga Ga N N Ga Ga N N Ga Ga N N Ga Ga N N Ga Ga N N Ga Ga N N Ga Ga N N Ga Ga N N Ga Ga N N Ga Ga N N Ga Ga N N Ga Ga N N Ga Ga N N Ga Ga N N Ga Ga N N Ga Ga N N Ga Ga N N Ga Ga N N Sr Hg Sr Hg Sr Hg Sr Hg Sr Hg Sr Hg Sr Hg Sr Hg Sr Hg Sr Hg Sr Hg Sr Hg Sr Hg Sr Hg Sr Hg Sr Hg Sr Hg Sr Hg Sr Hg Sr Hg", "substrate_atoms": 144, "positions_from_the_learned_potential_A": [[-5.31, 0.73, 7.05], [-7.9, 4.78, 7.05], [-7.12, 0.93, 6.82], [-9.71, 4.57, 6.82], [-5.18, 3.65, 8.37], [-7.77, 1.86, 8.37], [-7.13, 3.68, 8.41], [-9.72, 1.84, 8.41], [-5.19, 0.91, 10.03], [-7.78, 4.6, 10.03], [-7.14, 0.93, 10.0], [-9.73, 4.58, 10.0], [-5.18, 3.67, 11.59], [-7.77, 1.84, 11.59], [-7.14, 3.67, 11.59], [-9.73, 1.84, 11.59], [-5.18, 0.92, 13.19], [-7.77, 4.59, 13.19], [-7.14, 0.92, 13.19], [-9.73, 4.59, 13.19], [-5.18, 3.67, 14.78], [-7.77, 1.84, 14.78], [-7.14, 3.67, 14.78], [-9.73, 1.84, 14.78], [-5.18, 0.92, 16.37], [-7.77, 4.59, 16.37], [-7.14, 0.92, 16.37], [-9.73, 4.59, 16.37], [-5.18, 3.67, 17.96], [-7.77, 1.84, 17.96], [-7.14, 3.67, 17.96], [-9.73, 1.84, 17.96], [-5.19, 0.93, 19.53], [-7.78, 4.61, 19.53], [-7.14, 0.93, 19.56], [-9.72, 4.59, 19.56], [-5.18, 3.68, 21.09], [-7.79, 1.88, 21.13], [-7.13, 3.72, 21.15], [-9.74, 1.81, 21.15], [-5.2, 0.92, 22.68], [-7.79, 4.68, 22.71], [-7.14, 1.0, 22.75], [-9.73, 4.54, 22.77], [-5.33, 3.51, 24.06], [-7.76, 2.02, 24.33], [-7.15, 3.87, 24.34], [-9.67, 1.71, 24.35], [-0.13, 0.73, 7.05], [-2.72, 4.78, 7.05], [-1.93, 0.93, 6.82], [-4.52, 4.57, 6.82], [-0.0, 3.65, 8.37], [-2.59, 1.86, 8.37], [-1.95, 3.68, 8.41], [-4.54, 1.84, 8.41], [-0.01, 0.91, 10.03], [-2.6, 4.6, 10.03], [-1.96, 0.93, 10.0], [-4.55, 4.58, 10.0], [-0.0, 3.67, 11.59], [-2.59, 1.84, 11.59], [-1.95, 3.67, 11.59], [-4.54, 1.84, 11.59], [-0.0, 0.92, 13.19], [-2.59, 4.59, 13.19], [-1.95, 0.92, 13.19], [-4.54, 4.59, 13.19], [-0.0, 3.67, 14.78], [-2.59, 1.84, 14.78], [-1.95, 3.67, 14.78], [-4.54, 1.84, 14.78], [-0.0, 0.92, 16.37], [-2.59, 4.59, 16.37], [-1.95, 0.92, 16.37], [-4.54, 4.59, 16.37], [-0.0, 3.67, 17.96], [-2.59, 1.84, 17.96], [-1.95, 3.67, 17.96], [-4.54, 1.84, 17.96], [-0.0, 0.9, 19.53], [-2.58, 4.6, 19.54], [-1.95, 0.93, 19.56], [-4.54, 4.61, 19.54], [-0.01, 3.64, 21.12], [-2.59, 1.86, 21.13], [-1.96, 3.7, 21.15], [-4.55, 1.85, 21.12], [-0.02, 0.84, 22.71], [-2.57, 4.64, 22.76], [-1.96, 0.97, 22.77], [-4.53, 4.62, 22.73], [-15.54, 3.49, 24.32], [-2.66, 2.05, 24.29], [-1.89, 3.81, 24.35], [-4.56, 1.84, 24.25], [-10.49, 0.73, 7.05], [-13.08, 4.78, 7.05], [-12.3, 0.93, 6.82], [-14.89, 4.57, 6.82], [-10.37, 3.65, 8.37], [-12.96, 1.86, 8.37], [-12.32, 3.68, 8.41], [-14.91, 1.84, 8.41], [-10.37, 0.91, 10.03], [-12.96, 4.6, 10.03], [-12.33, 0.93, 10.0], [-14.92, 4.58, 10.0], [-10.37, 3.67, 11.59], [-12.96, 1.84, 11.59], [-12.32, 3.67, 11.59], [-14.91, 1.84, 11.59], [-10.37, 0.92, 13.19], [-12.96, 4.59, 13.19], [-12.32, 0.92, 13.19], [-14.91, 4.59, 13.19], [-10.37, 3.67, 14.78], [-12.96, 1.84, 14.78], [-12.32, 3.67, 14.78], [-14.91, 1.84, 14.78], [-10.37, 0.92, 16.37], [-12.96, 4.59, 16.37], [-12.32, 0.92, 16.37], [-14.91, 4.59, 16.37], [-10.37, 3.67, 17.96], [-12.96, 1.84, 17.96], [-12.32, 3.67, 17.96], [-14.91, 1.84, 17.96], [-10.36, 0.91, 19.54], [-12.96, 4.59, 19.53], [-12.31, 0.9, 19.54], [-14.91, 4.58, 19.56], [-10.37, 3.65, 21.13], [-12.96, 1.83, 21.09], [-12.32, 3.66, 21.12], [-14.91, 1.8, 21.15], [-10.34, 0.87, 22.76], [-12.97, 4.59, 22.68], [-12.3, 0.9, 22.73], [-14.91, 4.52, 22.74], [-10.44, 3.47, 24.29], [-13.11, 1.99, 24.06], [-12.34, 3.67, 24.25], [-14.92, 1.65, 24.34], [-0.92, 5.43, 37.98], [-2.87, 2.68, 37.77], [-0.92, 2.68, 35.07], [-2.86, 5.44, 35.18], [-0.92, 5.44, 32.3], [-2.86, 2.68, 32.3], [-0.93, 2.68, 29.64], [-2.81, 5.42, 29.2], [-0.87, 0.21, 26.1], [-2.75, 2.93, 27.04], [-4.81, 5.43, 37.98], [-6.76, 2.68, 37.77], [-4.81, 2.68, 35.07], [-6.75, 5.44, 35.18], [-4.81, 5.44, 32.3], [-6.75, 2.68, 32.3], [-4.81, 2.7, 29.52], [-6.79, 5.38, 29.21], [-4.8, 0.38, 26.25], [-6.94, 2.58, 27.05], [-8.7, 5.43, 37.98], [-10.65, 2.68, 37.77], [-8.7, 2.68, 35.07], [-10.64, 5.44, 35.18], [-8.7, 5.44, 32.3], [-10.64, 2.68, 32.3], [-8.7, 2.67, 29.64], [-10.58, 5.46, 29.21], [-8.64, 5.28, 26.11], [-10.52, 2.55, 27.03], [-12.59, 5.43, 37.98], [-14.53, 2.68, 37.77], [-12.58, 2.68, 35.07], [-14.53, 5.44, 35.18], [-12.58, 5.44, 32.3], [-14.53, 2.68, 32.3], [-12.58, 2.66, 29.51], [-14.57, 5.49, 29.25], [-12.57, 5.1, 26.27], [-14.73, 2.92, 27.05]], "relaxed_positions_A": [[-5.31, 0.73, 7.05], [-7.9, 4.78, 7.05], [-7.12, 0.93, 6.82], [-9.71, 4.57, 6.82], [-5.18, 3.65, 8.37], [-7.77, 1.86, 8.37], [-7.13, 3.68, 8.41], [-9.72, 1.84, 8.41], [-5.19, 0.91, 10.03], [-7.78, 4.6, 10.03], [-7.14, 0.93, 10.0], [-9.73, 4.58, 10.0], [-5.18, 3.67, 11.59], [-7.77, 1.84, 11.59], [-7.14, 3.67, 11.59], [-9.73, 1.84, 11.59], [-5.18, 0.92, 13.19], [-7.77, 4.59, 13.19], [-7.14, 0.92, 13.19], [-9.73, 4.59, 13.19], [-5.18, 3.67, 14.78], [-7.77, 1.84, 14.78], [-7.14, 3.67, 14.78], [-9.73, 1.84, 14.78], [-5.18, 0.92, 16.37], [-7.77, 4.59, 16.37], [-7.14, 0.92, 16.37], [-9.73, 4.59, 16.37], [-5.18, 3.67, 17.96], [-7.77, 1.84, 17.96], [-7.14, 3.67, 17.96], [-9.73, 1.84, 17.96], [-5.19, 0.92, 19.54], [-7.78, 4.61, 19.55], [-7.14, 0.93, 19.55], [-9.73, 4.58, 19.55], [-5.19, 3.68, 21.1], [-7.79, 1.87, 21.15], [-7.14, 3.71, 21.14], [-9.74, 1.81, 21.15], [-5.2, 0.91, 22.69], [-7.8, 4.67, 22.72], [-7.14, 0.99, 22.74], [-9.74, 4.54, 22.75], [-5.34, 3.49, 24.06], [-7.77, 1.97, 24.38], [-7.16, 3.84, 24.33], [-9.68, 1.71, 24.35], [-0.13, 0.73, 7.05], [-2.72, 4.78, 7.05], [-1.93, 0.93, 6.82], [-4.52, 4.57, 6.82], [-0.0, 3.65, 8.37], [-2.59, 1.86, 8.37], [-1.95, 3.68, 8.41], [-4.54, 1.84, 8.41], [-0.01, 0.91, 10.03], [-2.6, 4.6, 10.03], [-1.96, 0.93, 10.0], [-4.55, 4.58, 10.0], [-0.0, 3.67, 11.59], [-2.59, 1.84, 11.59], [-1.95, 3.67, 11.59], [-4.54, 1.84, 11.59], [-0.0, 0.92, 13.19], [-2.59, 4.59, 13.19], [-1.95, 0.92, 13.19], [-4.54, 4.59, 13.19], [-0.0, 3.67, 14.78], [-2.59, 1.84, 14.78], [-1.95, 3.67, 14.78], [-4.54, 1.84, 14.78], [-0.0, 0.92, 16.37], [-2.59, 4.59, 16.37], [-1.95, 0.92, 16.37], [-4.54, 4.59, 16.37], [-0.0, 3.67, 17.96], [-2.59, 1.84, 17.96], [-1.95, 3.67, 17.96], [-4.54, 1.84, 17.96], [-0.0, 0.9, 19.55], [-2.59, 4.6, 19.55], [-1.95, 0.93, 19.55], [-4.54, 4.6, 19.54], [-0.02, 3.64, 21.15], [-2.6, 1.86, 21.14], [-1.97, 3.7, 21.15], [-4.55, 1.84, 21.11], [-0.02, 0.84, 22.72], [-2.57, 4.64, 22.77], [-1.96, 0.97, 22.75], [-4.54, 4.6, 22.73], [-15.54, 3.53, 24.38], [-2.64, 2.02, 24.31], [-1.91, 3.8, 24.35], [-4.55, 1.83, 24.24], [-10.49, 0.73, 7.05], [-13.08, 4.78, 7.05], [-12.3, 0.93, 6.82], [-14.89, 4.57, 6.82], [-10.37, 3.65, 8.37], [-12.96, 1.86, 8.37], [-12.32, 3.68, 8.41], [-14.91, 1.84, 8.41], [-10.37, 0.91, 10.03], [-12.96, 4.6, 10.03], [-12.33, 0.93, 10.0], [-14.92, 4.58, 10.0], [-10.37, 3.67, 11.59], [-12.96, 1.84, 11.59], [-12.32, 3.67, 11.59], [-14.91, 1.84, 11.59], [-10.37, 0.92, 13.19], [-12.96, 4.59, 13.19], [-12.32, 0.92, 13.19], [-14.91, 4.59, 13.19], [-10.37, 3.67, 14.78], [-12.96, 1.84, 14.78], [-12.32, 3.67, 14.78], [-14.91, 1.84, 14.78], [-10.37, 0.92, 16.37], [-12.96, 4.59, 16.37], [-12.32, 0.92, 16.37], [-14.91, 4.59, 16.37], [-10.37, 3.67, 17.96], [-12.96, 1.84, 17.96], [-12.32, 3.67, 17.96], [-14.91, 1.84, 17.96], [-10.36, 0.91, 19.55], [-12.97, 4.59, 19.54], [-12.32, 0.91, 19.54], [-14.92, 4.58, 19.55], [-10.37, 3.65, 21.14], [-12.96, 1.84, 21.11], [-12.32, 3.67, 21.11], [-14.91, 1.8, 21.14], [-10.35, 0.87, 22.77], [-12.98, 4.6, 22.69], [-12.31, 0.91, 22.73], [-14.92, 4.52, 22.74], [-10.41, 3.5, 24.3], [-13.11, 2.01, 24.08], [-12.32, 3.68, 24.24], [-14.93, 1.67, 24.33], [-0.85, 5.44, 37.93], [-2.8, 2.68, 37.73], [-0.85, 2.69, 35.03], [-2.79, 5.45, 35.14], [-0.85, 5.44, 32.26], [-2.79, 2.69, 32.26], [-0.86, 2.68, 29.62], [-2.74, 5.42, 29.31], [-0.74, 0.32, 26.24], [-2.67, 3.02, 26.96], [-4.74, 5.44, 37.93], [-6.69, 2.68, 37.73], [-4.74, 2.69, 35.03], [-6.68, 5.45, 35.14], [-4.73, 5.44, 32.26], [-6.68, 2.69, 32.26], [-4.73, 2.75, 29.47], [-6.7, 5.44, 29.27], [-4.65, 0.33, 26.26], [-6.86, 2.44, 27.01], [-8.62, 5.44, 37.93], [-10.57, 2.68, 37.73], [-8.62, 2.69, 35.03], [-10.56, 5.45, 35.14], [-8.62, 5.44, 32.26], [-10.56, 2.69, 32.26], [-8.63, 2.69, 29.61], [-10.52, 5.47, 29.34], [-8.51, 5.18, 26.25], [-10.45, 2.46, 26.94], [-12.51, 5.44, 37.93], [-14.46, 2.68, 37.73], [-12.51, 2.69, 35.03], [-14.45, 5.45, 35.14], [-12.51, 5.44, 32.26], [-14.45, 2.69, 32.26], [-12.51, 2.63, 29.46], [-14.48, 5.46, 29.29], [-12.43, 5.14, 26.27], [-14.66, 3.07, 27.02]], "largest_force_eV_per_A": 0.056}, "run_times": ["structure search with the learned potential PET-MAD and D3 (184 atoms): 301 s on 16 vCPUs (AMD EPYC).", "r²SCAN+rVV10 potentials and edges of a bulk crystal in our DFT code (4 atoms): 6 s on 16 vCPUs (Intel Xeon).", "HSE06 band edges of a bulk crystal in our DFT code (4 atoms): 9 s on 16 vCPUs (Intel Xeon).", "r²SCAN+rVV10 relaxation of a slab in our DFT code, 3 runs (40 to 184 atoms): 68 to 1,247 s each on 16 vCPUs (AMD EPYC).", "r²SCAN+rVV10 single point of a slab in our DFT code, 3 runs (40 to 184 atoms): 39 to 433 s each on 16 vCPUs (AMD EPYC, Intel Xeon)."]}